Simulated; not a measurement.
{"formula": "Sr3La", "space_group": "P6_3/mmc", "property": "Bader charges", "method": {"name": "r²SCAN, with Bader's analysis of the density", "program": "our DFT code", "known_error": "In our tests on over 100 crystals, our DFT code's and VASP's mean charges of an element differed by 0.01 e in the median, and by about 0.3 e at most, in perchlorates, where our DFT code's match a calculation with all the electrons."}, "notes": ["A Bader charge is not an oxidation state: in a salt it's usually smaller, and in an alloy it also counts how the atoms share the space.", "Our own script averages the atoms' charges, and gives any maximum of the density on a bond between two like atoms of a non-metal or metalloid to those atoms.", "Electrons between the atoms, as in an electride, count as an atom's unless the density has a maximum there.", "The remaining notes are on the crystal's structure and ground state.", "r²SCAN can give a metal moments that are too large, or that the real one lacks, and can choose the wrong order."], "values": {"mean_charges_e": {"Sr": 0.7, "La": -2.1}, "mean_basin_volumes_Å3": {"Sr": 36.3, "La": 94.6}}, "structure": {"cell": {"a": 8.354, "c": 6.737}, "sites": [["Sr", "6h", 0.8299, 0.6598, 0.25], ["La", "2c", "1/3", "2/3", 0.25]], "relaxed_in": "r²SCAN", "starting_structure": "a guess, made by putting other elements into a known structure and scaling its cell"}, "ground_state": {"method": "r²SCAN", "program": "our DFT code", "energy_above_hull_meV_per_atom": 103, "magnetic_order": "ferromagnetic"}, "run_times": {"this_property": ["Our DFT code, r²SCAN single point with Bader charges (8 atoms, 288 k-points, spin-polarised): 1.8 min on 4 vCPUs (Intel Xeon)."]}}